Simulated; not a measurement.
{"material": "I4₁/amd Mg₂NF(100) on C2/m MnPS₃(001)", "family": "junctions of semiconductors and insulators", "design": {"substrate": "MnPS3", "film": "Mg2NF", "fit": 1}, "method": "One abrupt interface between two stoichiometric slabs in vacuum, at 0 K, with the film strained to the substrate. Indices are on the axes of each space group's standard setting. Each crystal was relaxed beforehand in r²SCAN+rVV10 in VASP. The learned potential PET-MAD ranked its faces and endings, and with D3 chose the arrangement, and but for magnetic metals and some other magnets set the film's thinning and inner displacements and each slab's far face, which DFT holds as they are. r²SCAN+rVV10 in our DFT code (PAW, 480 eV, dipole correction) relaxed up to 6 Å on each side of the interface, and the same atoms of each slab alone, for up to three pairs of endings. The values are those of the pair with the highest work of separation less the cost of its two cuts, which is the potential's less what the bare slabs gain in DFT. Band edges are those of the unstrained bulk crystals in HSE06, plus any spin–orbit shift from r²SCAN in VASP, lined up by the atoms' potentials in each slab's middle, and followed to the interface along any field there.", "check_against_measurements": {"summary": "The valence offsets were compared with published measurements on 103 pairs, whatever face was measured, and the conduction offsets on 40, many of them derived from measured gaps. They were 0.91 and 0.93 eV off (root mean square). Half of the valence offsets were within 0.38 eV, but 19 missed by over 1 eV, and the worst by 3.9 eV. Sorted afterwards, those with a face that is said to be made neutral by a partly filled plane, or with a warning of a field, did no better than predicting no change, and those with a gap of over 6 eV were about 1.2 eV off. The work and the dipole are unchecked. About a fifth of the library was added after this comparison: most of its magnets, ordered alloys and semimetals, every crystal of over 24 atoms, and those with Pr, Nd or a noble gas.", "properties": {"valence offset": {"bar": "missed, with a mean error in a change of 0.92 eV, against a bar of 0.35 and 1.76 for predicting no change", "least_change_taken_as_resolved": "0.95 eV"}, "conduction offset": {"bar": "missed, with a mean error in a change of 0.70 eV, against a bar of 0.35 and 1.42 for predicting no change", "least_change_taken_as_resolved": "0.95 eV"}}}, "known_limit": "Our DFT code often warns that a k-mesh, which is shifted off Γ, lacks the crystal's symmetry. For 107 bulk crystals with that warning, the HSE06 gaps were within 0.1 eV of VASP's. Its effect on the slabs is untested.", "warnings": ["HSE06 can miss a magnet's gap by over 1 eV. It makes those of iron(III)'s and chromium(III)'s oxides too wide, and those of manganese(II)'s compounds too narrow.", "Nothing tests how far the two crystals would react in time, or whether this interface could be grown. Other faces, endings or oxygen contents can give very different values."], "substrate": {"formula": "MnPS3", "space_group": "C2/m", "lattice_lengths_A": [6.027, 10.438, 6.794], "face": "(001)", "cells_in_the_ending": 1, "outer_planes_before_relaxing": "S₃, P at 0.5 Å, Mn₂ at 1.6 Å, P at 2.7 Å", "on_the_relaxed_bare_face": "each element's outermost atom lies at a depth of 0.0 Å for S, 0.5 Å for P and 1.6 Å for Mn", "space_group_note": "The group is that without the spins. The cell was relaxed in a magnetic order of lower symmetry.", "hse06_gap_eV": 2.99, "r2scan_rvv10_gap_without_spin_orbit_coupling_eV": 1.91, "spin_orbit_coupling_included": false, "bare_ionisation_energy_eV": 6.69, "bare_electron_affinity_eV": 3.7}, "film": {"formula": "Mg2NF", "space_group": "I4_1/amd", "lattice_lengths_A": [4.156, 4.156, 9.986], "face": "(100)", "cells_in_the_ending": 1, "outer_planes_before_relaxing": "Mg₄N₂F₂, Mg₄N₂F₂ at 2.1 Å", "on_the_relaxed_bare_face": "each element's outermost atom lies at a depth of 0.0 Å for F, 0.1 Å for Mg and 0.2 Å for N", "note": "The lattice lengths are the unstrained crystal's, and the bare levels the strained film's.", "hse06_gap_eV": 3.67, "r2scan_rvv10_gap_without_spin_orbit_coupling_eV": 2.93, "spin_orbit_coupling_included": false, "bare_ionisation_energy_eV": 5.02, "bare_electron_affinity_eV": 1.35}, "fit": "3 cells of Mg₂NF(100) on 4 of MnPS₃(001), with [001] along [010], in 125.8 Å² and 336 atoms; the film is strained by +4.5% and −3.3% in the plane and +0.6% along its normal", "values": {"valence_offset_eV": 1.58, "conduction_offset_eV": 2.27, "work_of_separation_J_per_m2": 0.29, "shortest_distance_across_A": 3.06, "interface_dipole_eV": -0.08, "alignment": "staggered (type II), with the lower conduction edge in MnPS₃ and the higher valence edge in Mg₂NF"}, "standard_errors": {}, "definitions": {"valence_offset_eV": "The film's valence edge less the substrate's.", "conduction_offset_eV": "The film's conduction edge less the substrate's.", "work_of_separation_J_per_m2": "The energy to part the interface into two relaxed slabs, with the film still strained.", "shortest_distance_across_A": "The shortest distance between an atom of the substrate and one of the film.", "interface_dipole_eV": "How far joining raises the film's levels against the substrate's, from where a common vacuum level puts them."}, "search": ["the learned potential PET-MAD, with D3's dispersion, relaxed 32 placings, and has a work of separation of 0.48 J/m² for this one", "MnPS₃ ends, before relaxing and in one cell of its face, in S₃, P at 0.5 Å, Mn₂ at 1.6 Å, P at 2.7 Å", "Mg₂NF ends, before relaxing and in one cell of its face, in Mg₄N₂F₂, Mg₄N₂F₂ at 2.1 Å", "the potential has no spin, and was given Mg in place of Mn", "in the search, magnetic MnPS₃ kept its bulk's structure throughout"], "other_endings": [], "bonding": "shortest distance across 3.06 Å (F–S, the film's atom first); contacts within 1.17 times their covalent radii and 0.7 Å of both atoms' shortest: none", "magnetism": ["bulk MnPS₃ is antiferromagnetic, with 4.4 µB on Mn, which came lowest from 10 collinear starts in VASP's r²SCAN before it was relaxed, though another nearly ties with it; longer and non-collinear orders weren't tried, and the real crystal's may differ", "in our DFT code's spheres, which differ from VASP's, its magnetic atoms nearest the interface have 4.3 µB on Mn, against 4.3 µB on Mn at the bare face; inside the slab they have 4.3 µB on Mn", "MnPS₃'s cells are counted as magnetic ones, and its slab's moments needn't cancel", "with spins started as in the bulk, the joined cell has 0.0 µB, and its parts 0.0"], "moments_of_the_structures_atoms_bohr_magnetons": [0.0, -0.0, -0.0, 0.0, 4.33, -4.33, 0.0, 0.0, -0.0, 0.0, 0.0, 0.0, -0.0, 0.0, 4.33, -4.33, 0.0, 0.0, -0.0, -0.0, -0.0, 0.0, -0.0, -0.0, 4.32, -4.32, -0.0, -0.0, 0.0, 0.0, 0.0, -0.0, -0.0, 0.0, 4.33, -4.33, 0.0, 0.0, -0.0, 0.0, 0.0, 0.0, -0.0, 0.0, 4.33, -4.33, 0.0, 0.0, 0.0, -0.0, 0.0, 0.0, 0.0, -0.0, 4.31, -4.31, -0.0, 0.0, -0.0, -0.0, 0.0, -0.0, 0.0, -0.0, 4.33, -4.33, 0.0, -0.0, -0.0, 0.0, -0.0, -0.0, 0.0, -0.0, 4.33, -4.33, 0.0, -0.0, 0.0, -0.0, -0.0, -0.0, 0.0, 0.0, 4.3, -4.32, 0.0, -0.0, 0.0, -0.0, 0.0, -0.0, 0.0, 0.0, 4.33, -4.33, 0.0, -0.0, -0.0, 0.0, -0.0, -0.0, 0.0, -0.0, 4.33, -4.33, 0.0, 0.0, -0.0, -0.0, -0.0, 0.0, -0.0, 0.0, 4.32, -4.31, 0.0, -0.0, -0.0, 0.0, 0.0, -0.0, -0.0, -0.0, 0.0, 0.0, 0.0, 0.0, -0.0, -0.0, 0.0, 0.0, 0.0, 0.0, 0.0, 0.0, 0.0, 0.0, 0.0, 0.0, -0.0, -0.0, 0.0, 0.0, -0.0, 0.0, 0.0, 0.0, -0.0, -0.0, -0.0, -0.0, 0.0, 0.0, 0.0, 0.0, -0.0, -0.0, -0.0, -0.0, 0.0, 0.0, -0.0, 0.0, -0.0, -0.0, -0.0, -0.0, 0.0, -0.0, -0.0, -0.0, 0.0, -0.0, -0.0, -0.0, -0.0, 0.0, -0.0, -0.0, -0.0, -0.0, 0.0, 0.0, 0.0, 0.0, 0.0, -0.0, 0.0, 0.0, -0.0, 0.0, 0.0, 0.0, -0.0, 0.0, 0.0, 0.0, 0.0, 0.0, -0.0, -0.0, -0.0, 0.0, 0.0, 0.0, 0.0, 0.0, 0.0, -0.0, 0.0, 0.0, -0.0, -0.0, -0.0, -0.0, -0.0, -0.0, 0.0, 0.0, -0.0, -0.0, 0.0, -0.0, 0.0, -0.0, 0.0, -0.0, -0.0, -0.0, -0.0, -0.0, -0.0, -0.0, -0.0, 0.0, -0.0, 0.0, -0.0, -0.0, 0.0, 0.0, -0.0, -0.0, 0.0, -0.0, -0.0, -0.0, 0.0, -0.0, -0.0, 0.0, -0.0, 0.0, -0.0, -0.0, -0.0, -0.0, -0.0, 0.0, 0.0, -0.0, -0.0, 0.0, -0.0, -0.0, -0.0, -0.0, 0.0, 0.0, 0.0, 0.0, -0.0, -0.0, -0.0, 0.0, 0.0, 0.0, 0.0, 0.0, 0.0, 0.0, 0.0, -0.0, -0.0, -0.0, -0.0, -0.0, 0.0, -0.0, 0.0, 0.0, -0.0, -0.0, -0.0, -0.0, 0.0, 0.0, 0.0, 0.0, -0.0, -0.0, -0.0, -0.0, 0.0, 0.0, 0.0, 0.0, -0.0, -0.0, -0.0, -0.0, -0.0, -0.0, 0.0, 0.0, 0.0, 0.0, -0.0, 0.0, 0.0, -0.0, 0.0, 0.0, 0.0, -0.0, -0.0, 0.0, -0.0, 0.0, -0.0, 0.0, 0.0, -0.0, 0.0, 0.0], "structure": {"cell_A": [[0.0, -10.438, 0.0], [12.055, 0.0, 0.0], [0.0, 0.0, 50.4]], "symbols": "S S S P Mn Mn P S S S S S S P Mn Mn P S S S S S S P Mn Mn P S S S S S S P Mn Mn P S S S S S S P Mn Mn P S S S S S S P Mn Mn P S S S S S S P Mn Mn P S S S S S S P Mn Mn P S S S S S S P Mn Mn P S S S S S S P Mn Mn P S S S S S S P Mn Mn P S S S S S S P Mn Mn P S S S Mg Mg Mg Mg N N F F Mg Mg Mg Mg N N F F Mg Mg Mg Mg N N F F Mg Mg Mg Mg N N F F Mg Mg Mg Mg N N F F Mg Mg Mg Mg N N F F Mg Mg Mg Mg N N F F Mg Mg Mg Mg N N F F Mg Mg Mg Mg N N F F Mg Mg Mg Mg N N F F Mg Mg Mg Mg N N F F Mg Mg Mg Mg N N F F Mg Mg Mg Mg N N F F Mg Mg Mg Mg N N F F Mg Mg Mg Mg N N F F Mg Mg Mg Mg N N F F Mg Mg Mg Mg N N F F Mg Mg Mg Mg N N F F Mg Mg Mg Mg N N F F Mg Mg Mg Mg N N F F Mg Mg Mg Mg N N F F Mg Mg Mg Mg N N F F Mg Mg Mg Mg N N F F Mg Mg Mg Mg N N F F Mg Mg Mg Mg N N F F Mg Mg Mg Mg N N F F Mg Mg Mg Mg N N F F", "substrate_atoms": 120, "positions_from_the_learned_potential_A": [[6.05, -1.7, 7.11], [3.03, -3.52, 7.11], [6.12, -5.22, 7.11], [8.08, -5.22, 7.63], [2.05, -1.74, 8.72], [5.07, -3.48, 8.72], [5.06, -0.0, 9.82], [1.0, -0.0, 10.33], [7.1, -3.52, 10.34], [4.09, -1.7, 10.34], [2.01, -1.7, 13.6], [5.02, -3.52, 13.6], [8.11, -5.22, 13.61], [4.04, -5.22, 14.12], [4.04, -1.74, 15.22], [7.05, -3.48, 15.22], [1.02, -0.0, 16.32], [2.98, -0.0, 16.83], [3.06, -3.52, 16.84], [6.07, -1.7, 16.84], [3.99, -1.7, 20.1], [7.01, -3.52, 20.1], [4.07, -5.22, 20.11], [6.03, -5.22, 20.62], [6.03, -1.74, 21.72], [3.01, -3.48, 21.72], [3.01, -0.0, 22.81], [4.97, -0.0, 23.33], [5.05, -3.52, 23.33], [2.03, -1.7, 23.33], [0.02, -1.7, 7.11], [9.06, -3.52, 7.11], [0.09, -5.22, 7.11], [2.06, -5.22, 7.63], [8.08, -1.74, 8.72], [11.09, -3.48, 8.72], [11.09, -0.0, 9.82], [7.02, -0.0, 10.33], [1.07, -3.52, 10.34], [10.11, -1.7, 10.34], [8.03, -1.7, 13.6], [11.05, -3.52, 13.6], [2.08, -5.22, 13.61], [10.07, -5.22, 14.12], [10.07, -1.74, 15.22], [1.03, -3.48, 15.22], [7.05, -0.0, 16.32], [9.01, -0.0, 16.83], [9.09, -3.52, 16.84], [0.05, -1.7, 16.84], [10.02, -1.7, 20.1], [0.98, -3.52, 20.1], [10.1, -5.22, 20.11], [0.0, -5.22, 20.62], [0.0, -1.74, 21.72], [9.04, -3.48, 21.72], [9.04, -0.0, 22.81], [11.0, -0.0, 23.33], [11.08, -3.52, 23.33], [8.06, -1.7, 23.33], [9.06, -6.92, 7.11], [6.05, -8.74, 7.11], [9.14, 0.0, 7.11], [11.1, 0.0, 7.63], [5.07, -6.96, 8.72], [8.08, -8.69, 8.72], [8.08, -5.22, 9.82], [4.01, -5.22, 10.33], [10.11, -8.74, 10.34], [7.1, -6.92, 10.34], [5.02, -6.92, 13.6], [8.03, -8.74, 13.6], [11.12, 0.0, 13.61], [7.06, 0.0, 14.12], [7.05, -6.96, 15.22], [10.07, -8.69, 15.22], [4.04, -5.22, 16.32], [6.0, -5.22, 16.83], [6.07, -8.74, 16.84], [9.09, -6.92, 16.84], [7.01, -6.92, 20.1], [10.02, -8.74, 20.1], [7.08, 0.0, 20.11], [9.04, 0.0, 20.62], [9.04, -6.96, 21.72], [6.03, -8.69, 21.72], [6.02, -5.22, 22.81], [7.99, -5.22, 23.33], [8.06, -8.74, 23.33], [5.05, -6.92, 23.33], [3.03, -6.92, 7.11], [0.02, -8.74, 7.11], [3.11, 0.0, 7.11], [5.07, 0.0, 7.63], [11.09, -6.96, 8.72], [2.05, -8.69, 8.72], [2.05, -5.22, 9.82], [10.04, -5.22, 10.33], [4.09, -8.74, 10.34], [1.07, -6.92, 10.34], [11.05, -6.92, 13.6], [2.01, -8.74, 13.6], [5.1, 0.0, 13.61], [1.03, 0.0, 14.12], [1.03, -6.96, 15.22], [4.04, -8.69, 15.22], [10.06, -5.22, 16.32], [12.03, -5.22, 16.83], [0.05, -8.74, 16.84], [3.06, -6.92, 16.84], [0.98, -6.92, 20.1], [3.99, -8.74, 20.1], [1.06, 0.0, 20.11], [3.02, 0.0, 20.62], [3.01, -6.96, 21.72], [0.0, -8.69, 21.72], [12.05, -5.22, 22.81], [1.96, -5.22, 23.33], [2.03, -8.74, 23.33], [11.08, -6.92, 23.33], [4.61, -5.56, 43.16], [2.61, -7.28, 43.16], [2.61, -3.1, 43.09], [0.6, -9.73, 43.09], [2.6, -5.13, 43.08], [4.62, -7.7, 43.07], [4.61, -2.52, 43.29], [2.6, -10.31, 43.29], [2.61, -0.31, 41.11], [0.6, -2.09, 41.11], [4.62, -8.07, 41.0], [2.61, -4.76, 41.0], [4.61, -10.3, 41.08], [2.61, -2.54, 41.08], [2.61, -7.62, 40.97], [4.62, -5.21, 40.97], [4.62, -5.53, 38.91], [2.61, -7.3, 38.91], [2.61, -2.91, 38.95], [0.6, -9.92, 38.95], [2.61, -5.08, 38.91], [4.62, -7.75, 38.91], [4.62, -2.39, 38.97], [2.61, -0.0, 38.97], [2.61, -0.31, 36.84], [0.6, -2.08, 36.84], [4.62, -8.14, 36.84], [2.61, -4.69, 36.84], [4.62, -10.31, 36.84], [2.61, -2.52, 36.84], [2.61, -7.66, 36.84], [4.62, -5.18, 36.84], [4.62, -5.53, 34.75], [2.61, -7.3, 34.75], [2.61, -2.92, 34.75], [0.6, -9.91, 34.75], [2.61, -5.09, 34.75], [4.62, -7.74, 34.75], [4.62, -2.44, 34.75], [2.61, -10.4, 34.75], [2.61, -0.31, 32.66], [0.6, -2.08, 32.66], [4.62, -8.14, 32.66], [2.61, -4.69, 32.66], [4.62, -10.31, 32.66], [2.61, -2.52, 32.66], [2.61, -7.66, 32.66], [4.62, -5.18, 32.66], [4.62, -5.54, 30.59], [2.61, -7.31, 30.58], [2.61, -2.9, 30.55], [0.6, -9.94, 30.54], [2.61, -5.08, 30.6], [4.62, -7.76, 30.6], [4.62, -2.39, 30.56], [2.61, -0.0, 30.56], [2.61, -0.31, 28.36], [0.6, -2.09, 28.37], [4.61, -8.12, 28.51], [2.62, -4.74, 28.52], [4.62, -10.31, 28.43], [2.6, -2.53, 28.44], [2.6, -7.67, 28.56], [4.62, -5.2, 28.57], [4.61, -5.58, 26.38], [2.61, -7.3, 26.34], [2.61, -3.09, 26.38], [0.59, -9.73, 26.39], [2.62, -5.14, 26.48], [0.6, -7.71, 26.46], [0.6, -2.56, 26.27], [2.6, -10.31, 26.25], [8.63, -5.56, 43.16], [6.62, -7.28, 43.16], [6.63, -3.1, 43.09], [4.61, -9.73, 43.09], [6.62, -5.13, 43.08], [8.63, -7.7, 43.07], [8.63, -2.52, 43.29], [6.62, -10.31, 43.29], [6.62, -0.31, 41.11], [4.62, -2.09, 41.11], [8.63, -8.07, 41.0], [6.63, -4.76, 41.0], [8.63, -10.3, 41.08], [6.62, -2.54, 41.08], [6.63, -7.62, 40.97], [8.63, -5.21, 40.97], [8.63, -5.53, 38.91], [6.63, -7.3, 38.91], [6.63, -2.91, 38.95], [4.62, -9.92, 38.95], [6.63, -5.08, 38.91], [8.64, -7.75, 38.91], [8.64, -2.39, 38.97], [6.63, -0.0, 38.97], [6.63, -0.31, 36.84], [4.62, -2.08, 36.84], [8.64, -8.14, 36.84], [6.63, -4.69, 36.84], [8.63, -10.31, 36.84], [6.63, -2.52, 36.84], [6.63, -7.66, 36.84], [8.64, -5.18, 36.84], [8.64, -5.53, 34.75], [6.63, -7.3, 34.75], [6.63, -2.92, 34.75], [4.62, -9.91, 34.75], [6.63, -5.09, 34.75], [8.64, -7.74, 34.75], [8.64, -2.44, 34.75], [6.63, -10.4, 34.75], [6.63, -0.31, 32.66], [4.62, -2.08, 32.66], [8.64, -8.14, 32.66], [6.63, -4.69, 32.66], [8.63, -10.31, 32.66], [6.63, -2.52, 32.66], [6.63, -7.66, 32.66], [8.64, -5.18, 32.66], [8.63, -5.53, 30.58], [6.63, -7.3, 30.58], [6.63, -2.9, 30.54], [4.62, -9.94, 30.55], [6.62, -5.08, 30.6], [8.63, -7.75, 30.6], [8.64, -2.4, 30.55], [6.62, -0.01, 30.56], [6.63, -0.31, 28.38], [4.61, -2.09, 28.38], [8.64, -8.07, 28.51], [6.62, -4.75, 28.51], [8.63, -10.3, 28.44], [6.62, -2.54, 28.43], [6.62, -7.64, 28.55], [8.63, -5.17, 28.55], [8.62, -5.54, 26.3], [6.62, -7.28, 26.38], [6.6, -3.11, 26.39], [4.63, -9.77, 26.35], [6.6, -5.14, 26.47], [4.61, -7.73, 26.47], [4.6, -2.48, 26.28], [6.65, -10.31, 26.26], [0.6, -5.56, 43.16], [10.64, -7.28, 43.16], [10.64, -3.1, 43.09], [8.63, -9.73, 43.09], [10.64, -5.13, 43.08], [0.6, -7.7, 43.07], [0.6, -2.52, 43.29], [10.64, -10.31, 43.29], [10.64, -0.31, 41.11], [8.63, -2.09, 41.11], [0.6, -8.07, 41.0], [10.64, -4.76, 41.0], [0.6, -10.3, 41.08], [10.64, -2.54, 41.08], [10.64, -7.62, 40.97], [0.6, -5.21, 40.97], [0.6, -5.53, 38.91], [10.64, -7.3, 38.91], [10.64, -2.91, 38.95], [8.63, -9.92, 38.95], [10.64, -5.08, 38.91], [0.6, -7.75, 38.91], [0.6, -2.39, 38.97], [10.64, -0.0, 38.97], [10.64, -0.31, 36.84], [8.64, -2.08, 36.84], [0.6, -8.14, 36.84], [10.65, -4.69, 36.84], [0.6, -10.31, 36.84], [10.65, -2.52, 36.84], [10.65, -7.66, 36.84], [0.6, -5.18, 36.84], [0.6, -5.53, 34.75], [10.65, -7.3, 34.75], [10.65, -2.92, 34.75], [8.64, -9.91, 34.75], [10.64, -5.09, 34.75], [0.6, -7.74, 34.75], [0.6, -2.44, 34.75], [10.64, -10.4, 34.75], [10.64, -0.31, 32.66], [8.64, -2.08, 32.66], [0.6, -8.14, 32.66], [10.65, -4.69, 32.66], [0.6, -10.31, 32.66], [10.65, -2.52, 32.66], [10.65, -7.66, 32.66], [0.6, -5.18, 32.66], [0.6, -5.53, 30.58], [10.64, -7.3, 30.58], [10.64, -2.9, 30.54], [8.63, -9.93, 30.54], [10.64, -5.08, 30.6], [0.6, -7.75, 30.6], [0.6, -2.39, 30.56], [10.64, -0.0, 30.56], [10.64, -0.31, 28.37], [8.64, -2.11, 28.36], [0.59, -8.09, 28.51], [10.63, -4.75, 28.5], [0.6, -10.31, 28.43], [10.65, -2.54, 28.42], [10.65, -7.65, 28.56], [0.6, -5.19, 28.55], [0.61, -5.57, 26.41], [10.64, -7.26, 26.29], [10.66, -3.13, 26.35], [8.62, -9.7, 26.41], [10.65, -5.15, 26.45], [8.63, -7.68, 26.46], [8.63, -2.64, 26.28], [10.62, -10.27, 26.32]], "relaxed_positions_A": [[6.05, -1.7, 7.11], [3.03, -3.52, 7.11], [6.12, -5.22, 7.11], [8.08, -5.22, 7.63], [2.05, -1.74, 8.72], [5.07, -3.48, 8.72], [5.06, 0.0, 9.82], [1.0, 0.0, 10.33], [7.1, -3.52, 10.34], [4.09, -1.7, 10.34], [2.01, -1.7, 13.6], [5.02, -3.52, 13.6], [8.11, -5.22, 13.61], [4.04, -5.22, 14.12], [4.04, -1.74, 15.22], [7.05, -3.48, 15.22], [1.02, 0.0, 16.32], [2.98, 0.0, 16.83], [3.06, -3.52, 16.84], [6.07, -1.7, 16.84], [4.0, -1.7, 20.11], [7.0, -3.51, 20.07], [4.06, -5.22, 20.12], [6.04, -5.21, 20.62], [6.03, -1.75, 21.7], [3.01, -3.49, 21.71], [3.0, 0.01, 22.83], [4.96, 0.01, 23.38], [5.06, -3.52, 23.32], [2.03, -1.71, 23.34], [0.02, -1.7, 7.11], [9.06, -3.52, 7.11], [0.09, -5.22, 7.11], [2.06, -5.22, 7.63], [8.08, -1.74, 8.72], [11.09, -3.48, 8.72], [11.09, 0.0, 9.82], [7.02, 0.0, 10.33], [1.07, -3.52, 10.34], [10.11, -1.7, 10.34], [8.03, -1.7, 13.6], [11.05, -3.52, 13.6], [2.08, -5.22, 13.61], [10.07, -5.22, 14.12], [10.07, -1.74, 15.22], [1.03, -3.48, 15.22], [7.05, 0.0, 16.32], [9.01, 0.0, 16.83], [9.09, -3.52, 16.84], [0.05, -1.7, 16.84], [10.02, -1.71, 20.05], [0.99, -3.52, 20.08], [10.09, -5.22, 20.05], [-0.01, -5.22, 20.59], [-0.01, -1.76, 21.67], [9.04, -3.48, 21.67], [9.04, -0.0, 22.76], [11.01, -0.01, 23.26], [11.06, -3.5, 23.28], [8.06, -1.7, 23.29], [9.06, -6.92, 7.11], [6.05, -8.74, 7.11], [9.14, 0.0, 7.11], [11.1, 0.0, 7.63], [5.07, -6.96, 8.72], [8.08, -8.69, 8.72], [8.08, -5.22, 9.82], [4.01, -5.22, 10.33], [10.11, -8.74, 10.34], [7.1, -6.92, 10.34], [5.02, -6.92, 13.6], [8.03, -8.74, 13.6], [11.12, 0.0, 13.61], [7.06, 0.0, 14.12], [7.05, -6.96, 15.22], [10.07, -8.69, 15.22], [4.04, -5.22, 16.32], [6.0, -5.22, 16.83], [6.07, -8.74, 16.84], [9.09, -6.92, 16.84], [7.0, -6.92, 20.09], [10.02, -8.74, 20.06], [7.06, 0.0, 20.09], [9.04, -0.01, 20.57], [9.04, -6.96, 21.68], [6.03, -8.68, 21.72], [6.05, -5.22, 22.82], [8.03, -5.22, 23.28], [8.07, -8.76, 23.32], [5.06, -6.91, 23.35], [3.03, -6.92, 7.11], [0.02, -8.74, 7.11], [3.11, 0.0, 7.11], [5.07, 0.0, 7.63], [11.09, -6.96, 8.72], [2.05, -8.69, 8.72], [2.05, -5.22, 9.82], [10.04, -5.22, 10.33], [4.09, -8.74, 10.34], [1.07, -6.92, 10.34], [11.05, -6.92, 13.6], [2.01, -8.74, 13.6], [5.1, 0.0, 13.61], [1.03, 0.0, 14.12], [1.03, -6.96, 15.22], [4.04, -8.69, 15.22], [10.06, -5.22, 16.32], [12.03, -5.22, 16.83], [0.05, -8.74, 16.84], [3.06, -6.92, 16.84], [0.99, -6.91, 20.09], [4.0, -8.74, 20.12], [1.06, -0.0, 20.1], [3.02, -0.0, 20.63], [3.01, -6.95, 21.73], [-0.0, -8.68, 21.68], [12.04, -5.22, 22.79], [1.93, -5.22, 23.34], [2.01, -8.74, 23.35], [11.05, -6.93, 23.28], [4.61, -5.56, 43.18], [2.6, -7.28, 43.18], [2.6, -3.11, 43.11], [0.59, -9.74, 43.11], [2.6, -5.14, 43.1], [4.61, -7.71, 43.09], [4.61, -2.53, 43.31], [2.6, -10.31, 43.31], [2.6, -0.31, 41.13], [0.6, -2.09, 41.13], [4.61, -8.08, 41.01], [2.6, -4.76, 41.02], [4.61, -10.3, 41.09], [2.6, -2.54, 41.1], [2.6, -7.62, 40.99], [4.61, -5.22, 40.99], [4.61, -5.54, 38.93], [2.61, -7.3, 38.93], [2.61, -2.91, 38.97], [0.6, -9.93, 38.97], [2.6, -5.09, 38.93], [4.62, -7.75, 38.93], [4.61, -2.39, 38.99], [2.6, -0.01, 38.99], [2.61, -0.32, 36.86], [0.6, -2.08, 36.86], [4.62, -8.14, 36.86], [2.61, -4.7, 36.86], [4.61, -10.31, 36.86], [2.61, -2.53, 36.86], [2.61, -7.66, 36.86], [4.62, -5.18, 36.86], [4.61, -5.53, 34.77], [2.61, -7.3, 34.77], [2.61, -2.92, 34.77], [0.6, -9.91, 34.77], [2.61, -5.09, 34.77], [4.62, -7.74, 34.77], [4.62, -2.44, 34.77], [2.61, -10.4, 34.77], [2.61, -0.32, 32.68], [0.6, -2.08, 32.68], [4.62, -8.14, 32.68], [2.61, -4.7, 32.68], [4.61, -10.31, 32.68], [2.61, -2.53, 32.68], [2.61, -7.66, 32.68], [4.62, -5.18, 32.68], [4.62, -5.54, 30.61], [2.61, -7.31, 30.6], [2.61, -2.89, 30.57], [0.6, -9.94, 30.57], [2.61, -5.08, 30.61], [4.62, -7.76, 30.6], [4.62, -2.37, 30.55], [2.61, -0.02, 30.55], [2.61, -0.31, 28.4], [0.6, -2.08, 28.41], [4.61, -8.11, 28.52], [2.62, -4.74, 28.53], [4.62, -10.31, 28.44], [2.61, -2.54, 28.45], [2.6, -7.64, 28.54], [4.62, -5.23, 28.54], [4.61, -5.57, 26.41], [2.61, -7.31, 26.38], [2.61, -3.07, 26.42], [0.59, -9.76, 26.43], [2.62, -5.12, 26.46], [0.6, -7.72, 26.45], [0.6, -2.52, 26.24], [2.6, -10.34, 26.23], [8.63, -5.56, 43.18], [6.62, -7.28, 43.18], [6.62, -3.11, 43.11], [4.61, -9.74, 43.11], [6.62, -5.14, 43.1], [8.63, -7.71, 43.09], [8.63, -2.53, 43.31], [6.62, -10.31, 43.31], [6.62, -0.31, 41.13], [4.61, -2.09, 41.13], [8.63, -8.08, 41.01], [6.62, -4.76, 41.02], [8.63, -10.3, 41.09], [6.62, -2.54, 41.1], [6.62, -7.62, 40.99], [8.63, -5.22, 40.99], [8.63, -5.54, 38.93], [6.62, -7.3, 38.93], [6.62, -2.91, 38.97], [4.61, -9.93, 38.97], [6.62, -5.09, 38.93], [8.63, -7.75, 38.93], [8.63, -2.39, 38.99], [6.62, -0.01, 38.99], [6.62, -0.32, 36.86], [4.62, -2.08, 36.86], [8.63, -8.14, 36.86], [6.62, -4.7, 36.86], [8.63, -10.31, 36.86], [6.63, -2.53, 36.86], [6.62, -7.66, 36.86], [8.63, -5.18, 36.86], [8.63, -5.53, 34.77], [6.63, -7.3, 34.77], [6.62, -2.92, 34.77], [4.62, -9.91, 34.77], [6.62, -5.09, 34.77], [8.63, -7.74, 34.77], [8.63, -2.44, 34.77], [6.62, -10.4, 34.77], [6.62, -0.32, 32.68], [4.62, -2.08, 32.68], [8.63, -8.14, 32.68], [6.62, -4.7, 32.68], [8.63, -10.31, 32.68], [6.63, -2.53, 32.68], [6.62, -7.66, 32.68], [8.63, -5.18, 32.68], [8.63, -5.53, 30.6], [6.62, -7.3, 30.6], [6.62, -2.9, 30.57], [4.62, -9.95, 30.57], [6.62, -5.08, 30.6], [8.63, -7.75, 30.61], [8.63, -2.38, 30.55], [6.62, -0.03, 30.56], [6.63, -0.32, 28.42], [4.61, -2.08, 28.41], [8.64, -8.07, 28.53], [6.62, -4.75, 28.52], [8.63, -10.3, 28.45], [6.62, -2.54, 28.44], [6.62, -7.61, 28.53], [8.63, -5.2, 28.52], [8.63, -5.54, 26.35], [6.62, -7.28, 26.4], [6.6, -3.08, 26.42], [4.63, -9.78, 26.4], [6.6, -5.12, 26.43], [4.61, -7.74, 26.45], [4.61, -2.45, 26.26], [6.65, -10.34, 26.24], [0.59, -5.56, 43.18], [10.64, -7.28, 43.18], [10.64, -3.11, 43.11], [8.63, -9.74, 43.11], [10.64, -5.14, 43.1], [0.59, -7.71, 43.09], [0.59, -2.53, 43.31], [10.64, -10.31, 43.31], [10.64, -0.31, 41.13], [8.63, -2.09, 41.13], [0.6, -8.08, 41.01], [10.64, -4.76, 41.02], [0.59, -10.3, 41.09], [10.64, -2.54, 41.1], [10.64, -7.62, 40.99], [0.6, -5.22, 40.99], [0.6, -5.54, 38.93], [10.64, -7.3, 38.93], [10.64, -2.91, 38.97], [8.63, -9.93, 38.97], [10.64, -5.09, 38.93], [0.6, -7.75, 38.93], [0.6, -2.39, 38.99], [10.64, -0.01, 38.99], [10.64, -0.32, 36.86], [8.63, -2.08, 36.86], [0.6, -8.14, 36.86], [10.64, -4.7, 36.86], [0.6, -10.31, 36.86], [10.64, -2.53, 36.86], [10.64, -7.66, 36.86], [0.6, -5.18, 36.86], [0.6, -5.53, 34.77], [10.64, -7.3, 34.77], [10.64, -2.92, 34.77], [8.63, -9.91, 34.77], [10.64, -5.09, 34.77], [0.6, -7.74, 34.77], [0.6, -2.44, 34.77], [10.64, -10.4, 34.77], [10.64, -0.32, 32.68], [8.63, -2.08, 32.68], [0.6, -8.14, 32.68], [10.64, -4.7, 32.68], [0.6, -10.31, 32.68], [10.64, -2.53, 32.68], [10.64, -7.66, 32.68], [0.6, -5.18, 32.68], [0.6, -5.54, 30.6], [10.64, -7.3, 30.61], [10.64, -2.9, 30.57], [8.63, -9.94, 30.57], [10.64, -5.08, 30.6], [0.6, -7.75, 30.6], [0.6, -2.37, 30.55], [10.64, -0.03, 30.55], [10.64, -0.32, 28.41], [8.64, -2.1, 28.4], [0.59, -8.1, 28.53], [10.64, -4.75, 28.52], [0.6, -10.3, 28.44], [10.65, -2.54, 28.44], [10.64, -7.62, 28.54], [0.6, -5.22, 28.53], [0.61, -5.57, 26.44], [10.64, -7.27, 26.35], [10.66, -3.1, 26.41], [8.62, -9.73, 26.45], [10.65, -5.14, 26.43], [8.63, -7.69, 26.45], [8.64, -2.59, 26.26], [10.62, -10.31, 26.29]], "largest_force_eV_per_A": 0.039}, "run_times": ["structure search with the learned potential PET-MAD and D3 (336 atoms): 477 s on 16 vCPUs (AMD EPYC).", "r²SCAN+rVV10 potentials and edges of a bulk crystal in our DFT code, 2 runs (8 to 10 atoms): 4 to 22 s each on 16 vCPUs (AMD EPYC).", "HSE06 band edges of a bulk crystal in our DFT code, 2 runs (8 to 10 atoms): 4 to 52 s each on 16 vCPUs (AMD EPYC).", "r²SCAN+rVV10 relaxation of a slab in our DFT code (336 atoms): 1,869 s on 60 vCPUs (Intel Xeon).", "r²SCAN+rVV10 single point of a slab in our DFT code (336 atoms): 419 s on 60 vCPUs (Intel Xeon).", "r²SCAN+rVV10 relaxation of a slab in our DFT code, 2 runs (120 to 216 atoms): 119 to 132 s each on 16 vCPUs (AMD EPYC, Intel Xeon).", "r²SCAN+rVV10 single point of a slab in our DFT code, 2 runs (120 to 216 atoms): 96 to 157 s each on 16 vCPUs (Intel Xeon)."]}